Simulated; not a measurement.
{"series": "Paramagnetic pairs with Cl on a site of O in α-Al₂O₃, at the charge +2", "what_changes": "its partner (a small v is a vacancy)", "about": "These values are gathered from the members' own records, and the series may have further members that aren't given here. A pair of members is compared in the methods that have both. The methods disagree on it if two put it in opposite orders, each by more than any stated margin, and it's otherwise too close to tell if one is within that margin. Signs are counted likewise. A percentage is null where the mean size is within the margin. Agreement between methods doesn't show that they're right.", "quantities": [{"quantity": "the principal hyperfine coupling of ²⁷Al, for the shell and along the axis where it's largest in HSE06, in MHz", "methods_and_checks": ["These are calculated by DFT in VASP, in HSE06, a dielectric-dependent PBE0, r²SCAN and PBEsol, all at HSE06's static structure, with no spin–orbit coupling. Even in the hybrids, a small isotropic part can be off by tens of per cent or more for that reason, as each record's tests on radicals show. Each cell has one k-point. For the same spin density a coupling goes as 1/S. Against measured couplings, HSE06's median error in size was 7% for nuclei other than transition-metal guests' own, which passed our check, and 39% for those, which missed it: d³ and d⁵ ions were too small, and the d⁷ and d⁸ ions of Co, Ni and Cu too large."], "members": [{"member": "Ca_Al, S = 1", "HSE06": -13.7, "DD-PBE0": -15.2, "r²SCAN": -10.4, "PBEsol": -8.07}, {"member": "Ga_Al, S = 1/2", "HSE06": -28.5, "DD-PBE0": -31.3, "r²SCAN": -22.7, "PBEsol": -17.4}, {"member": "Y_Al, S = 1/2", "HSE06": -18.6, "DD-PBE0": -19.6, "r²SCAN": -16.3, "PBEsol": -12.7}], "agreement": {"margin": 1.0, "all methods": {"on_each_member's_sign": {"agree": 3, "disagree": 0}, "on_each_pair's_order": {"agree": 3, "disagree": 0}}, "DD-PBE0 against HSE06": {"on_each_member's_sign": {"agree": 3, "disagree": 0}, "on_each_pair's_order": {"agree": 3, "disagree": 0}, "mean_difference": -1.77, "mean_absolute_difference_as_percent_of_the_mean_size": 8.7, "mean_absolute_difference_in_changes_between_members_as_percent_of_their_mean_size": 12.2}, "r²SCAN against HSE06": {"on_each_member's_sign": {"agree": 3, "disagree": 0}, "on_each_pair's_order": {"agree": 3, "disagree": 0}, "mean_difference": 3.8, "mean_absolute_difference_as_percent_of_the_mean_size": 18.8, "mean_absolute_difference_in_changes_between_members_as_percent_of_their_mean_size": 23.6}, "PBEsol against HSE06": {"on_each_member's_sign": {"agree": 3, "disagree": 0}, "on_each_pair's_order": {"agree": 3, "disagree": 0}, "mean_difference": 7.54, "mean_absolute_difference_as_percent_of_the_mean_size": 37.2, "mean_absolute_difference_in_changes_between_members_as_percent_of_their_mean_size": 37.0}}}, {"quantity": "the principal hyperfine coupling of ¹⁷O, for the shell and along the axis where it's largest in HSE06, in MHz", "methods_and_checks": ["These are calculated by DFT in VASP, in HSE06, a dielectric-dependent PBE0, r²SCAN and PBEsol, all at HSE06's static structure, with no spin–orbit coupling. Even in the hybrids, a small isotropic part can be off by tens of per cent or more for that reason, as each record's tests on radicals show. Each cell has one k-point. For the same spin density a coupling goes as 1/S. Against measured couplings, HSE06's median error in size was 7% for nuclei other than transition-metal guests' own, which passed our check, and 39% for those, which missed it: d³ and d⁵ ions were too small, and the d⁷ and d⁸ ions of Co, Ni and Cu too large."], "members": [{"member": "Ca_Al, S = 1", "HSE06": -123.0, "DD-PBE0": -130.0, "r²SCAN": -128.0, "PBEsol": -91.1}, {"member": "Ga_Al, S = 1/2", "HSE06": -245.0, "DD-PBE0": -264.0, "r²SCAN": -250.0, "PBEsol": -170.0}, {"member": "Y_Al, S = 1/2", "HSE06": -263.0, "DD-PBE0": -281.0, "r²SCAN": -269.0, "PBEsol": -179.0}], "agreement": {"margin": 1.0, "all methods": {"on_each_member's_sign": {"agree": 3, "disagree": 0}, "on_each_pair's_order": {"agree": 3, "disagree": 0}}, "DD-PBE0 against HSE06": {"on_each_member's_sign": {"agree": 3, "disagree": 0}, "on_each_pair's_order": {"agree": 3, "disagree": 0}, "mean_difference": -14.7, "mean_absolute_difference_as_percent_of_the_mean_size": 7.0, "mean_absolute_difference_in_changes_between_members_as_percent_of_their_mean_size": 8.6}, "r²SCAN against HSE06": {"on_each_member's_sign": {"agree": 3, "disagree": 0}, "on_each_pair's_order": {"agree": 3, "disagree": 0}, "mean_difference": -5.33, "mean_absolute_difference_as_percent_of_the_mean_size": 2.5, "mean_absolute_difference_in_changes_between_members_as_percent_of_their_mean_size": 0.7}, "PBEsol against HSE06": {"on_each_member's_sign": {"agree": 3, "disagree": 0}, "on_each_pair's_order": {"agree": 3, "disagree": 0}, "mean_difference": 63.6, "mean_absolute_difference_as_percent_of_the_mean_size": 30.3, "mean_absolute_difference_in_changes_between_members_as_percent_of_their_mean_size": 37.2}}}]}